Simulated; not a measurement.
{"series": "Adsorption of compounds of Al on amorphous HfO₂ with 6.7 F per nm², beyond DFT", "what_changes": "the ligands", "about": "These values are gathered from the members' own records, and the series may have further members that aren't given here. A pair of members is compared in the methods that have both. The methods disagree on it if two put it in opposite orders, each by more than any stated margin, and it's otherwise too close to tell if one is within that margin. Signs are counted likewise. A percentage is null where the mean size is within the margin. Agreement between methods doesn't show that they're right.", "quantities": [{"quantity": "adsorption energy, in eV", "methods_and_checks": ["Plane-wave PAW DFT, with one adsorbate in a periodic slab's cell. A learned potential proposed the poses, r²SCAN+rVV10 relaxed the best, and the other functionals took its lowest structure, which they relaxed again on metals and left as it was elsewhere, so another form may be lower in them. Each value is for the lowest structure found in which the adsorbate stays whole, counted from the clean slab and the free adsorbate, and is negative for binding. A member that reacted in every start, or in effect in its lowest structure, is missing. Reactions weren't searched for and no barrier was calculated, so a member with no remark on a lower product may be only metastable too. Members can also differ in their cell, as each one's coverage shows, and unlike surfaces in their slab's thickness and in how fully they're ended. The methods beyond DFT are single points on r²SCAN+rVV10's structures. The RPA takes the whole slab and PBEsol's orbitals, and rSE adds renormalised single excitations. A CCSD(T)-corrected value is RPA+rSE's on the slab, or failing that r²SCAN+rVV10's, plus CCSD(T)'s difference from it on a capped cluster."], "members": [{"member": "AlCl3", "note": "0.8 per nm²; Al bonded to the surface's F at 1.74 Å, reaching below the outermost atoms; counted from a metastable form of the clean slab; counted from the monomer, though its vapour can be largely dimers; in r²SCAN+rVV10 its class is unchecked against measurements; in RPA+rSE its class is unchecked against measurements", "RPA+rSE": -2.22, "RPA": -2.11, "r²SCAN+rVV10": -2.34, "rev-vdW-DF2": -1.95, "RPBE-D3": -1.75, "HSE06-D3": -2.4, "ωB97M-V": -2.29}, {"member": "AlMe2Cl", "note": "0.8 per nm²; Cl bonded to the surface's Hf at 2.66 Å, reaching below the outermost atoms; counted from a metastable form of the clean slab; counted from the monomer, though its vapour can be largely dimers; in r²SCAN+rVV10 its class is unchecked against measurements; in RPA+rSE its class is unchecked against measurements", "RPA+rSE": -1.99, "RPA": -1.74, "r²SCAN+rVV10": -2.03, "rev-vdW-DF2": -1.68, "RPBE-D3": -1.61, "HSE06-D3": -2.16, "ωB97M-V": -2.09}, {"member": "AlMe3", "note": "0.8 per nm²; Al bonded to the surface's O at 1.89 Å, reaching below the outermost atoms; counted from a metastable form of the clean slab; counted from the monomer, though its vapour can be largely dimers; in r²SCAN+rVV10 its class is unchecked against measurements; in RPA+rSE its class is unchecked against measurements", "RPA+rSE": -1.67, "RPA": -1.4, "r²SCAN+rVV10": -1.74, "rev-vdW-DF2": -1.38, "RPBE-D3": -1.36, "HSE06-D3": -1.84, "ωB97M-V": -1.76}], "agreement": {"margin": 0.05, "all methods": {"on_each_member's_sign": {"agree": 3, "disagree": 0}, "on_each_pair's_order": {"agree": 3, "disagree": 0}}, "RPA against RPA+rSE": {"on_each_member's_sign": {"agree": 3, "disagree": 0}, "on_each_pair's_order": {"agree": 3, "disagree": 0}, "mean_difference": 0.21, "mean_absolute_difference_as_percent_of_the_mean_size": 10.7, "mean_absolute_difference_in_changes_between_members_as_percent_of_their_mean_size": 29.1}, "r²SCAN+rVV10 against RPA+rSE": {"on_each_member's_sign": {"agree": 3, "disagree": 0}, "on_each_pair's_order": {"agree": 3, "disagree": 0}, "mean_difference": -0.0767, "mean_absolute_difference_as_percent_of_the_mean_size": 3.9, "mean_absolute_difference_in_changes_between_members_as_percent_of_their_mean_size": 14.5}, "rev-vdW-DF2 against RPA+rSE": {"on_each_member's_sign": {"agree": 3, "disagree": 0}, "on_each_pair's_order": {"agree": 3, "disagree": 0}, "mean_difference": 0.29, "mean_absolute_difference_as_percent_of_the_mean_size": 14.8, "mean_absolute_difference_in_changes_between_members_as_percent_of_their_mean_size": 7.3}, "RPBE-D3 against RPA+rSE": {"on_each_member's_sign": {"agree": 3, "disagree": 0}, "on_each_pair's_order": {"agree": 3, "disagree": 0}, "mean_difference": 0.387, "mean_absolute_difference_as_percent_of_the_mean_size": 19.7, "mean_absolute_difference_in_changes_between_members_as_percent_of_their_mean_size": 29.1}, "HSE06-D3 against RPA+rSE": {"on_each_member's_sign": {"agree": 3, "disagree": 0}, "on_each_pair's_order": {"agree": 3, "disagree": 0}, "mean_difference": -0.173, "mean_absolute_difference_as_percent_of_the_mean_size": 8.8, "mean_absolute_difference_in_changes_between_members_as_percent_of_their_mean_size": 1.8}, "ωB97M-V against RPA+rSE": {"on_each_member's_sign": {"agree": 3, "disagree": 0}, "on_each_pair's_order": {"agree": 3, "disagree": 0}, "mean_difference": -0.0867, "mean_absolute_difference_as_percent_of_the_mean_size": 4.4, "mean_absolute_difference_in_changes_between_members_as_percent_of_their_mean_size": 5.5}}}]}